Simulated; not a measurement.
{"property": "how strain changes a point defect's energies", "host": "zinc-blende ZnS", "formula": "ZnS", "defect": "Cr on a site of Zn", "symbol": "Cr_Zn", "method": "Plane-wave PAW DFT, in a supercell of 256 sites with one k-point away from Γ, Gaussian smearing of 0.01 eV and no symmetry, at 0 K and without vibrations, dispersion or spin–orbit coupling. Each charge starts from its own lowest site, structure and spin, which a search of many sites, rebonded shapes and random moves had found in r²SCAN and HSE06, without strain. HSE06 relaxed the atoms to 0.005 eV/Å without strain, and to 0.01 at each strain of the series. DD-r²SCAN and r²SCAN each moved the atoms again, without strain. Each method has its own lattice and elastic constants, and its cutoff's middle is 390 eV in HSE06, 570 eV in DD-r²SCAN and 570 eV in r²SCAN. DD-r²SCAN is a dielectric-dependent global hybrid on r²SCAN, whose 18.4% of exact exchange is the inverse of r²SCAN's optical permittivity. G₀W₀ gives only the slope of the host's gap, on r²SCAN's orbitals and lattice and among 6×6×6 k-points. Each relaxed cell was searched for lower electronic states, with an open shell's net spin held. A strained one starts from the unstrained structure and magnetic order, so another form may come lower under strain. Dipoles come from the stress less the perfect supercell's, averaged over the defect's own symmetry. Charged formation energies have Kumagai and Oba's correction, with r²SCAN's static permittivity and its slope in the strain. Their dipoles take the band edge's own slope, in place of the program's estimated offset.", "known_error": "Against measurements, and as a share of their mean size, HSE06 missed the volumes of 12 dopants in Si, Ge, GaAs and diamond by 20% on average, the pressure shifts of 16 levels in Si, Ge, GaAs and InP by 19%, and the traceless dipoles of 6 defects in Si and diamond by 26%, with every clear sign right. Most of those levels' shifts are largely the band's own. No other host was checked, and so no oxide or nitride.", "definitions": "Strain and stress are positive in tension. The conventional cell's a lies along x and its b in the plane of x and y, and tensors are listed as xx, yy, zz, yz, xz and xy. The elastic dipole is minus the formation energy's slope in the strain, with the atoms' chemical potentials fixed. The relaxation volume is that energy's slope in the pressure, where 1 Å³ is 6.24 meV/GPa. It's the crystal's change of volume at a fixed number of sites. An atom's listed neighbours are only its nearest, and may leave out bonds that are over about a tenth longer. A charged defect's values depend on where its electrons go, and have the Fermi level tied to the valence band's top unless they name the conduction band. Where a strain splits either edge, dipoles and slopes take its mean, while the series takes the highest valence state and the lowest conduction one. Under biaxial strain the crystal is a film on the named plane with a free face, and under uniaxial stress a bar along the named direction with free sides, both by linear elasticity. Slopes are for the printed orientation under each equivalent plane or direction. The series takes at each sign the one that lowers the energy most, as if the defect could turn. Each charge is oriented and turned by itself, so the difference of two charges' printed slopes needn't be a level's.", "notes": [], "host_crystal": {"space_group": "F-43m", "a_b_c_Å": {"HSE06": [5.425, 5.425, 5.425], "DD-r²SCAN": [5.393, 5.393, 5.393], "r²SCAN": [5.39, 5.39, 5.39]}, "volume_per_atom_Å3": {"HSE06": 19.96, "DD-r²SCAN": 19.61, "r²SCAN": 19.58}, "bulk_modulus_GPa": {"HSE06": 75, "DD-r²SCAN": 80, "r²SCAN": 79}, "elastic_constants_in_HSE06_GPa": {"C11": 103, "C12": 61, "C44": 48}, "band_gap_eV": {"HSE06": 3.28, "DD-r²SCAN": 3.93, "r²SCAN": 2.71}, "gap_under_pressure_meV_per_GPa": {"HSE06": 63.2, "DD-r²SCAN": 61.7, "r²SCAN": 58.5, "G₀W₀": 63.8}, "dipole_to_add_per_unit_charge_for_the_conduction_band_in_HSE06_eV": [4.7, 4.7, 4.7, 0.0, 0.0, 0.0]}, "states": [{"charge": 1, "net_spin_μB": 3, "structure_in_HSE06": {"point_group_within_0.04_Å": "mm2", "in_words": "One Cr has 4 S at 2.31 to 2.32 Å, and lies on a site of Zn, which in the perfect crystal has 4 neighbours at a mean 2.35 Å. The largest moments, in μB, are 2.94 on Cr.", "nearest_atoms_Å": ["Cr 0.00 0.00 0.00", "S 1.29 -1.30 -1.40", "S -1.30 1.29 -1.40", "S 1.41 1.41 1.18", "S -1.41 -1.41 1.18"]}, "Bader_charges_and_volumes_in_HSE06": "Cr +1.44 e and 12.1 Å³; the perfect host's S -0.98 e and 26.7 Å³; the perfect host's Zn +0.98 e and 13.2 Å³", "elastic_dipole_eV": {"HSE06": [2.3, 2.3, 0.4, 0.0, 0.0, 2.2], "DD-r²SCAN": [2.7, 2.7, 0.8, 0.0, 0.0, 2.3], "r²SCAN": [2.5, 2.5, 0.5, 0.0, 0.0, 2.3]}, "relaxation_volume_Å3": {"HSE06": 3.6, "DD-r²SCAN": 4.1, "r²SCAN": 3.7}, "relaxation_volume_with_the_Fermi_level_at_the_conduction_band_Å3": {"HSE06": 13.7, "DD-r²SCAN": 14.0, "r²SCAN": 13.1}, "slopes_of_the_formation_energy": {"meV_per_%_of_biaxial_strain": {"(0 0 1)": {"HSE06": -42, "DD-r²SCAN": -45, "r²SCAN": -43}, "(0 1 0), (1 0 0)": {"HSE06": 0, "DD-r²SCAN": -2, "r²SCAN": -1}}, "meV_per_%_of_strain_under_uniaxial_stress": {"[1 1 0]": {"HSE06": -43, "DD-r²SCAN": -46, "r²SCAN": -44}, "[1 -1 0], [1 0 -1], [0 1 1], [0 1 -1], [1 0 1]": {"HSE06": 0, "DD-r²SCAN": -1, "r²SCAN": 0}}}}, {"charge": 0, "net_spin_μB": 4, "structure_in_HSE06": {"point_group_within_0.04_Å": "-42m", "in_words": "One Cr has 4 S at 2.41 Å, and lies on a site of Zn, which in the perfect crystal has 4 neighbours at a mean 2.35 Å. The largest moments, in μB, are 3.64 on Cr.", "nearest_atoms_Å": ["Cr 0.00 0.00 0.00", "S 1.42 1.42 1.32", "S 1.42 -1.42 -1.32", "S -1.42 1.42 -1.32", "S -1.42 -1.42 1.32"]}, "Bader_charges_and_volumes_in_HSE06": "Cr +1.25 e and 14.0 Å³", "elastic_dipole_eV": {"HSE06": [2.9, 2.9, -0.2, 0.0, 0.0, 0.0], "DD-r²SCAN": [3.3, 3.3, 0.2, 0.0, 0.0, 0.0], "r²SCAN": [2.8, 2.8, -0.5, 0.0, 0.0, 0.0]}, "relaxation_volume_Å3": {"HSE06": 3.9, "DD-r²SCAN": 4.5, "r²SCAN": 3.4}, "slopes_of_the_formation_energy": {"meV_per_%_of_biaxial_strain": {"(0 0 1)": {"HSE06": -59, "DD-r²SCAN": -63, "r²SCAN": -62}, "(0 1 0), (1 0 0)": {"HSE06": 7, "DD-r²SCAN": 5, "r²SCAN": 11}}, "meV_per_%_of_strain_under_uniaxial_stress": {"[1 1 0], [1 -1 0]": {"HSE06": -30, "DD-r²SCAN": -32, "r²SCAN": -32}, "[1 0 -1], [0 1 1], [0 1 -1], [1 0 1]": {"HSE06": 3, "DD-r²SCAN": 2, "r²SCAN": 6}}}}, {"charge": -1, "net_spin_μB": 5, "structure_in_HSE06": {"point_group_within_0.04_Å": "-43m", "in_words": "One Cr has 4 S at 2.45 Å, and lies on a site of Zn, which in the perfect crystal has 4 neighbours at a mean 2.35 Å. The largest moments, in μB, are 4.28 on Cr, 0.10 on S, 0.10 on S and 0.10 on S.", "nearest_atoms_Å": ["Cr 0.00 0.00 0.00", "S 1.41 1.41 1.41", "S 1.41 -1.41 -1.41", "S -1.41 1.41 -1.41", "S -1.41 -1.41 1.41"]}, "Bader_charges_and_volumes_in_HSE06": "Cr +0.85 e and 16.5 Å³", "elastic_dipole_eV": {"HSE06": [1.7, 1.7, 1.7, 0.0, 0.0, 0.0], "DD-r²SCAN": [2.0, 2.0, 2.0, 0.0, 0.0, 0.0], "r²SCAN": [1.5, 1.5, 1.5, 0.0, 0.0, 0.0]}, "relaxation_volume_Å3": {"HSE06": 3.6, "DD-r²SCAN": 4.0, "r²SCAN": 3.0}, "relaxation_volume_with_the_Fermi_level_at_the_conduction_band_Å3": {"HSE06": -6.5, "DD-r²SCAN": -5.9, "r²SCAN": -6.3}, "slopes_of_the_formation_energy": {"meV_per_%_of_biaxial_strain": {"(0 0 1), (0 1 0), (1 0 0)": {"HSE06": -14, "DD-r²SCAN": -16, "r²SCAN": -12}}, "meV_per_%_of_strain_under_uniaxial_stress": {"[1 1 0], [1 -1 0], [1 0 -1], [0 1 1], [0 1 -1], [1 0 1]": {"HSE06": -7, "DD-r²SCAN": -8, "r²SCAN": -6}}}}], "levels": [{"transition": "(+1/0)", "above_the_valence_band_eV": {"HSE06": 0.85, "DD-r²SCAN": 1.07, "r²SCAN": 0.77}, "growth_of_its_distance_from_the_valence_band_meV_per_GPa": {"HSE06": 2, "DD-r²SCAN": 2, "r²SCAN": -2}, "growth_of_its_distance_from_the_conduction_band_meV_per_GPa": {"HSE06": 61, "DD-r²SCAN": 59, "r²SCAN": 61}}, {"transition": "(0/-1)", "above_the_valence_band_eV": {"HSE06": 2.7, "DD-r²SCAN": 2.93, "r²SCAN": 2.12}, "growth_of_its_distance_from_the_valence_band_meV_per_GPa": {"HSE06": -2, "DD-r²SCAN": -3, "r²SCAN": -2}, "growth_of_its_distance_from_the_conduction_band_meV_per_GPa": {"HSE06": 65, "DD-r²SCAN": 65, "r²SCAN": 61}}], "agreement_of_the_methods": "Each of the defect's volumes and slopes has 3 methods. Of the 14 that aren't close to zero, they agree on every sign, and their range is a median 8% of the largest size.", "series_in_HSE06": {"hydrostatic_pressure": {"volume_change_%": [-1.5, 0.0, 1.5], "pressure_GPa": [1.16, 0.0, -1.09], "band_gap_eV": [3.355, 3.284, 3.213], "charge_+1": {"change_in_formation_energy_meV": [26, 0, -25], "the_same_at_the_conduction_band_meV": [97, 0, -96], "mean_distance_from_Cr_to_its_4_nearest_S_Å": [2.303, 2.312, 2.321]}, "charge_0": {"change_in_formation_energy_meV": [28, 0, -27], "mean_distance_from_Cr_to_its_4_nearest_S_Å": [2.394, 2.406, 2.418]}, "charge_-1": {"change_in_formation_energy_meV": [25, 0, -27], "mean_distance_from_Cr_to_its_4_nearest_S_Å": [2.432, 2.447, 2.462]}, "(+1/0)_above_the_valence_band_eV": [0.853, 0.851, 0.848], "(0/-1)_above_the_valence_band_eV": [2.698, 2.701, 2.701]}, "biaxial_strain_on_(0 0 1)_unless_another_is_named": {"strain_%": [-2.0, -1.0, 0.0, 1.0, 2.0], "stress_GPa": [-1.97, -0.95, 0.0, 0.9, 1.75], "volume_change_per_unit_strain": 0.82, "band_gap_eV": [3.3, 3.295, 3.284, 3.194, 3.108], "rise_of_the_valence_top_beyond_its_mean_slope_meV": [58, 27, 0, 50, 95], "what_spin–orbit_coupling_would_add_to_that_rise_meV": [-1, -1, 0, -14, -19], "charge_+1": {"plane": ["(0 1 0)", "(0 1 0)", null, "(0 0 1)", "(0 0 1)"], "change_in_formation_energy_meV": [26, 19, 0, 7, 8], "the_same_at_the_conduction_band_meV": [42, 30, 0, -83, -168], "mean_distance_from_Cr_to_its_4_nearest_S_Å": [2.301, 2.307, 2.312, 2.316, 2.321]}, "charge_0": {"plane": ["(0 1 0)", "(0 1 0)", null, "(0 0 1)", "(0 0 1)"], "change_in_formation_energy_meV": [-19, -8, 0, -60, -120], "mean_distance_from_Cr_to_its_4_nearest_S_Å": [2.391, 2.399, 2.406, 2.411, 2.417]}, "charge_-1": {"change_in_formation_energy_meV": [-39, -15, 0, -66, -130], "mean_distance_from_Cr_to_its_4_nearest_S_Å": [2.432, 2.439, 2.447, 2.456, 2.463]}, "(+1/0)_above_the_valence_band_eV": [0.806, 0.824, 0.851, 0.784, 0.723], "(0/-1)_above_the_valence_band_eV": [2.681, 2.693, 2.701, 2.694, 2.691]}, "uniaxial_stress_along_[1 1 0]_unless_another_is_named": {"strain_%": [-1.0, 0.0, 1.0], "stress_GPa": [-0.96, 0.0, 0.93], "volume_change_per_unit_strain": 0.42, "band_gap_eV": [3.26, 3.284, 3.237], "rise_of_the_valence_top_beyond_its_mean_slope_meV": [42, 0, 25], "what_spin–orbit_coupling_would_add_to_that_rise_meV": [-13, 0, -5], "charge_+1": {"direction": ["[1 -1 0]", null, "[1 1 0]"], "change_in_formation_energy_meV": [41, 0, -18], "the_same_at_the_conduction_band_meV": [17, 0, -65], "mean_distance_from_Cr_to_its_4_nearest_S_Å": [2.31, 2.312, 2.314]}, "charge_0": {"direction": ["[1 0 -1]", null, "[1 1 0]"], "change_in_formation_energy_meV": [-6, 0, -31], "mean_distance_from_Cr_to_its_4_nearest_S_Å": [2.403, 2.406, 2.409]}, "charge_-1": {"change_in_formation_energy_meV": [-36, 0, -34], "mean_distance_from_Cr_to_its_4_nearest_S_Å": [2.443, 2.447, 2.451]}, "(+1/0)_above_the_valence_band_eV": [0.803, 0.851, 0.838], "(0/-1)_above_the_valence_band_eV": [2.67, 2.701, 2.698]}}, "run_times": ["HSE06 relaxation and search for lower states of the perfect supercell, in the DFT code (256 atoms): 50 s on one H200.", "HSE06 relaxation and search for lower states, in the DFT code, 3 runs (256 atoms): 63 to 146 s each on one H100.", "HSE06 relaxations and searches for lower states under strain of the perfect supercell, in the DFT code, 6 runs (256 atoms): 87 to 180 s each on one H200.", "HSE06 relaxations and searches for lower states under strain, in the DFT code, 3 runs (256 atoms): 429 to 707 s each on one H100.", "DD-r²SCAN relaxation and search for lower states of the perfect supercell, in the DFT code (256 atoms): 98 s on one H200.", "DD-r²SCAN relaxation and search for lower states, in the DFT code, 3 runs (256 atoms): 135 to 217 s each on one H100.", "r²SCAN relaxation and search for lower states of the perfect supercell, in the DFT code (256 atoms): 295 s on 32 vCPUs (AMD EPYC).", "r²SCAN relaxation and search for lower states, in the DFT code, 3 runs (256 atoms): 590 to 996 s each on 32 vCPUs (AMD EPYC 9755)."]}